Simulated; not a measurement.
{"subject": "Diffusion of Ti along the coincidence interface of Ru(0001) with Si-terminated 3C-SiC(111)", "series": ["Solutes and the host's own atoms diffusing along the coincidence interface of Ru(0001) with Si-terminated 3C-SiC(111), in which the moving element changes", "Diffusion of Ti along interfaces of Ru (hcp), in which the liner or cap changes"], "method": "Plane-wave PAW r²SCAN, at a cutoff of 450 eV, with no spin–orbit coupling, zero-point energy, tunnelling or entropy. The periodic cell has 156 sites and one defect, 9.4 Å from its images. Its size is fixed, as are the atoms at its second interface, 14.8 Å away through the Ru and 10.3 Å on the other side. The perfect crystal's cell has 96 sites, and meshes that are about as dense. A learned potential proposed the defect's forms and the hops between them, some of several atoms at once, from 4.5 Å into the Ru, where heights are negative, to 1.0 Å beyond the interface. The guest wasn't tried on the sites of the SiC or inside that, where it may lie lower. An optimiser of ours then relaxed on r²SCAN's forces the forms that might be lowest, and the forms and saddles of the lowest routes, aiming at 0.03 eV/Å, on 6 k-points and with a Gaussian smearing of 0.25 eV. Those runs had no spin. It passed by those of the host's hops that the potential, corrected by the case's DFT results, put about 0.3 eV or more under their route's top. Hops in which atoms pass from site to site in a ring round the cell were left out. Each relaxed hop was traced from end to end, in steps that move no atom by more than about 1 Å, so a short one may have no points but its ends and its top. No frequencies were calculated. Each energy is a single point on 31 k-points, with a search for lower electronic states, extrapolated from a smearing of 0.15 eV. There the program solves a few k-points and interpolates to the rest, and the search's trials take a coarser mesh. The other methods are such single points on r²SCAN's deciding structures, on 31 k-points, scaled to their own volume of Ru: PBEsol (390 eV, lengths × 0.9954) and RPBE (390 eV, lengths × 1.0116). Lengths, charges and moments are r²SCAN's. A route is a chain of hops that carries Ti on without end, at least partly along the named direction, and its migration barrier is its highest point over that defect's lowest form. A guest and its vacancy or extra atom travel together, within about half the cell's width, so routes on which they part are left out. Each activation energy counts from the lowest state in its own cell, so where the interface binds the mover it can have a higher one than the crystal and still carry more. An activation energy adds the cost of forming that defect from the lowest state of Ti in the same cell, with the host's atoms taken from or given to the perfect crystal.", "known_errors": "In random cases without a gap, a second search, twice as hard and on another potential, changed the easiest direction's value by 0.03 eV on average (2% of the mean value), and by over 0.1 eV in 4 of 32, and the other direction's by 0.02 eV on average (1% of the mean value), and by over 0.1 eV in 3 of 32. In tests, mostly of metals' grain boundaries, a new search in a cell of about twice the area changed the easiest direction's value by 0.15 eV on average (8% of the mean value), and by over 0.1 eV in 7 of 12, and the other direction's by 0.13 eV on average (6% of the mean value), and by over 0.1 eV in 3 of 11. One ordered boundary or interface at 0 K isn't a real one, which is more disordered and has many routes.", "lab_check": "This sort missed its lab check, of activation energies along wires' interfaces. Differences between liners or caps were off by 0.39 eV, or 128% of their measured size. Real liners and caps are often amorphous, and ours are crystals.", "clean_interface": {"method": "r²SCAN", "surface_cells_of_wire_and_partner": [4, 3], "angle_between_their_shortest_lattice_vectors_deg": 30.0, "wire_strain_percent": 0, "partner_principal_strains_percent": [1.4, 1.4], "wire_thickness_A": 14.8, "partner_thickness_A": 10.3, "wire_atoms_in_a_full_layer": 12, "wire_atoms_added_at_the_interface": 0, "wires_outer_layers": [{"atoms": 12, "spacing_from_the_partners_first_layer_A": 2.27}], "pairs_across_the_interface": {"Ru-C": {"shortest_A": 2.71}, "Ru-Si": {"shortest_A": 2.44, "within_3.08_A": {"pairs_per_nm2": 23.7, "mean_A": 2.65}}}, "work_of_separation_J_m2": 4.11, "work_of_parting_one_layer_within_the_wire_J_m2": 5.15, "found_by": "learned potentials' searches over translations and the number of the wire's atoms, with the lowest forms relaxed in r²SCAN. The orientation and termination were chosen, and the interface was kept sharp."}, "in_the_perfect_crystal": [{"defect": "Ti on a site", "searched": {"PET-MAD": {"starts": 5, "forms": 1}, "r²SCAN": {"forms": 1}}, "forms": [{"form": "A", "Ti": {"neighbours_A": {"Ru": [2.66, 2.66, 2.66, 2.66, 2.66, 2.66, 2.72, 2.73, 2.73, 2.73, 2.73, 2.73]}, "next_atom_beyond_those_A": 3.77, "Voronoi_volume_A3": 13.8, "from_the_nearest_Ru_site_A": 0.0, "Bader_charge_e": 1.45}, "over_the_lowest_form_eV": {"r²SCAN": 0.0}}], "lowest_form_over_the_lowest_state_of_Ti_here_eV": {"r²SCAN": 0.0, "PBEsol": 0.0, "RPBE": 0.0}}, {"defect": "Ti in place of Ru, with one Ru vacancy", "searched": {"PET-MAD": {"starts": 40, "forms": 15, "paths": 51}, "r²SCAN": {"forms": 9, "paths": 2, "further_tops_looked_at": 6}}, "forms": [{"form": "A", "Ti": {"neighbours_A": {"Ru": [2.61, 2.61, 2.65, 2.65, 2.72, 2.72, 2.72, 2.75, 2.75, 2.78, 2.78]}, "next_atom_beyond_those_A": 3.67, "Voronoi_volume_A3": 15.2, "from_the_nearest_Ru_site_A": 0.13, "Bader_charge_e": 1.45}, "emptiest_Ru_site_before_it_was_emptied": {"neighbours_A": {"Ru": [2.64, 2.64, 2.64, 2.64, 2.64, 2.64, 2.7, 2.7, 2.7, 2.7, 2.7, 2.7]}, "next_atom_beyond_those_A": 3.78, "Voronoi_volume_A3": 13.5}, "nearest_atom_to_that_site_now_A": 2.51, "Ti_to_that_A": 2.51, "over_the_lowest_form_eV": {"r²SCAN": 0.0}}, {"form": "B", "Ti": {"neighbours_A": {"Ru": [2.62, 2.62, 2.65, 2.67, 2.67, 2.7, 2.71, 2.71, 2.76, 2.8, 2.87]}, "next_atom_beyond_those_A": 3.66, "Voronoi_volume_A3": 15.2, "from_the_nearest_Ru_site_A": 0.13, "Bader_charge_e": 1.44}, "emptiest_Ru_site_before_it_was_emptied": {"neighbours_A": {"Ru": [2.64, 2.64, 2.64, 2.64, 2.64, 2.64, 2.7, 2.7, 2.7, 2.7, 2.7, 2.7]}, "next_atom_beyond_those_A": 3.78, "Voronoi_volume_A3": 13.5}, "nearest_atom_to_that_site_now_A": 2.58, "Ti_to_that_A": 2.58, "over_the_lowest_form_eV": {"r²SCAN": 0.07}}, {"form": "C", "Ti": {"neighbours_A": {"Ru": [2.66, 2.66, 2.66, 2.66, 2.67, 2.67, 2.72, 2.72, 2.72, 2.72, 2.72, 2.73]}, "next_atom_beyond_those_A": 3.77, "Voronoi_volume_A3": 13.8, "from_the_nearest_Ru_site_A": 0.0, "Bader_charge_e": 1.46}, "emptiest_Ru_site_before_it_was_emptied": {"neighbours_A": {"Ru": [2.64, 2.64, 2.64, 2.64, 2.64, 2.64, 2.7, 2.7, 2.7, 2.7, 2.7, 2.7]}, "next_atom_beyond_those_A": 3.78, "Voronoi_volume_A3": 13.5}, "nearest_atom_to_that_site_now_A": 2.6, "Ti_to_that_A": 6.58, "over_the_lowest_form_eV": {"r²SCAN": 0.07}}, {"form": "D", "Ti": {"neighbours_A": {"Ru": [2.66, 2.66, 2.66, 2.66, 2.66, 2.66, 2.71, 2.71, 2.72, 2.72, 2.74, 2.74]}, "next_atom_beyond_those_A": 3.77, "Voronoi_volume_A3": 13.8, "from_the_nearest_Ru_site_A": 0.01, "Bader_charge_e": 1.45}, "emptiest_Ru_site_before_it_was_emptied": {"neighbours_A": {"Ru": [2.64, 2.64, 2.64, 2.64, 2.64, 2.64, 2.7, 2.7, 2.7, 2.7, 2.7, 2.7]}, "next_atom_beyond_those_A": 3.78, "Voronoi_volume_A3": 13.5}, "nearest_atom_to_that_site_now_A": 2.61, "Ti_to_that_A": 4.69, "over_the_lowest_form_eV": {"r²SCAN": 0.08}}], "lowest_form_over_the_lowest_state_of_Ti_here_eV": {"r²SCAN": 2.77, "PBEsol": 2.97, "RPBE": 2.6}, "main_hops": [{"hop": 1, "between_forms": ["A", "A"], "atoms_that_move_A": [["Ti", 2.38]], "Ti_at_the_top": {"neighbours_A": {"Ru": [2.43, 2.44, 2.44, 2.44]}, "next_atom_beyond_those_A": 2.99, "Voronoi_volume_A3": 17.2, "Bader_charge_e": 1.43}, "top_over_its_two_ends_eV": {"r²SCAN": [0.69, 0.69]}, "top_over_the_lowest_form_eV": {"r²SCAN": 0.69}}, {"hop": 2, "between_forms": ["A", "B"], "atoms_that_move_A": [["Ru", 2.65]], "Ru_at_the_top": {"neighbours_A": {"Ti": [2.38], "Ru": [2.44, 2.48, 2.5]}, "next_atom_beyond_those_A": 2.92, "Voronoi_volume_A3": 17.2, "Bader_charge_e": -0.14}, "top_over_its_two_ends_eV": {"r²SCAN": [2.29, 2.22]}, "top_over_the_lowest_form_eV": {"r²SCAN": 2.29}}], "lowest_route_in_any_direction": {"hops_in_a_repeat": 6, "repeat_A": 4.26, "highest_hop": 2, "migration_barrier_eV": {"r²SCAN": 2.29, "PBEsol": 2.35, "RPBE": 2.13}}}, {"defect": "Ti as an interstitial, or on a site beside an interstitial Ru atom", "not_calculated": "The learned potential put this defect's forms, and any routes that it found, over 1 eV above another's."}], "at_the_interface": [{"defect": "Ti on a site", "searched": {"PET-OMAD": {"starts": 20, "forms": 4}, "r²SCAN": {"forms": 1}}, "forms": [{"form": "A", "Ti": {"height_A": -0.81, "neighbours_A": {"C": [2.44], "Ru": [2.66, 2.66, 2.67, 2.78, 2.78, 2.79, 2.9, 2.9, 2.91], "Si": [2.73, 2.74, 2.74]}, "next_atom_beyond_those_A": 3.94, "Voronoi_volume_A3": 14.5, "from_the_nearest_Ru_site_A": 0.22, "Bader_charge_e": 1.49}, "over_the_lowest_form_eV": {"r²SCAN": 0.0}}], "lowest_form_over_the_lowest_state_of_Ti_here_eV": {"r²SCAN": 0.0, "PBEsol": 0.0, "RPBE": 0.0}}, {"defect": "Ti in place of Ru, with one Ru vacancy", "searched": {"PET-OMAD": {"starts": 88, "forms": 60, "paths": 246}, "r²SCAN": {"forms": 9, "paths": 10, "further_tops_looked_at": 4}}, "forms": [{"form": "A", "Ti": {"height_A": -0.85, "neighbours_A": {"C": [2.46], "Ru": [2.67, 2.68, 2.69, 2.78, 2.79, 2.85, 2.85, 2.86], "Si": [2.72, 2.75, 2.76]}, "next_atom_beyond_those_A": 3.89, "Voronoi_volume_A3": 15.7, "from_the_nearest_Ru_site_A": 0.19, "Bader_charge_e": 1.48}, "emptiest_Ru_site_before_it_was_emptied": {"height_A": -1.17, "neighbours_A": {"Si": [2.44], "Ru": [2.56, 2.59, 2.61, 2.67, 2.69, 2.69, 2.72, 2.72, 2.75]}, "next_atom_beyond_those_A": 3.34, "Voronoi_volume_A3": 14.2}, "nearest_atom_to_that_site_now_A": 2.44, "Ti_to_that_A": 2.8, "over_the_lowest_form_eV": {"r²SCAN": 0.0}}, {"form": "B", "Ti": {"height_A": -1.18, "neighbours_A": {"Ru": [2.46, 2.59, 2.61, 2.7, 2.73, 2.76, 2.78, 3.01], "Si": [2.66, 3.08], "C": [3.15]}, "next_atom_beyond_those_A": 3.37, "Voronoi_volume_A3": 16.0, "from_the_nearest_Ru_site_A": 0.32, "Bader_charge_e": 1.4}, "emptiest_Ru_site_before_it_was_emptied": {"height_A": -1.17, "neighbours_A": {"Si": [2.44], "Ru": [2.56, 2.59, 2.61, 2.67, 2.69, 2.69, 2.72, 2.72, 2.75]}, "next_atom_beyond_those_A": 3.34, "Voronoi_volume_A3": 14.2}, "nearest_atom_to_that_site_now_A": 2.4, "Ti_to_that_A": 2.4, "over_the_lowest_form_eV": {"r²SCAN": 0.84}}, {"form": "C", "Ti": {"height_A": -1.19, "neighbours_A": {"Ru": [2.56, 2.58, 2.61, 2.66, 2.69, 2.72, 2.77, 2.78, 2.83], "Si": [2.68]}, "next_atom_beyond_those_A": 3.23, "Voronoi_volume_A3": 14.8, "from_the_nearest_Ru_site_A": 0.15, "Bader_charge_e": 1.42}, "emptiest_Ru_site_before_it_was_emptied": {"height_A": -1.17, "neighbours_A": {"Si": [2.44], "Ru": [2.56, 2.59, 2.61, 2.67, 2.69, 2.69, 2.72, 2.72, 2.75]}, "next_atom_beyond_those_A": 3.34, "Voronoi_volume_A3": 14.2}, "nearest_atom_to_that_site_now_A": 2.44, "Ti_to_that_A": 5.26, "over_the_lowest_form_eV": {"r²SCAN": 0.97}}, {"form": "D", "Ti": {"height_A": -1.24, "neighbours_A": {"Ru": [2.52, 2.53, 2.55, 2.71, 2.73, 2.74, 2.76, 2.77], "Si": [2.66]}, "next_atom_beyond_those_A": 3.32, "Voronoi_volume_A3": 15.9, "from_the_nearest_Ru_site_A": 0.1, "Bader_charge_e": 1.39}, "emptiest_Ru_site_before_it_was_emptied": {"height_A": -1.17, "neighbours_A": {"Si": [2.44], "Ru": [2.56, 2.59, 2.61, 2.67, 2.69, 2.69, 2.72, 2.72, 2.75]}, "next_atom_beyond_those_A": 3.34, "Voronoi_volume_A3": 14.2}, "nearest_atom_to_that_site_now_A": 2.4, "Ti_to_that_A": 2.75, "over_the_lowest_form_eV": {"r²SCAN": 0.98}}], "lowest_form_over_the_lowest_state_of_Ti_here_eV": {"r²SCAN": 2.05, "PBEsol": 2.17, "RPBE": 1.94}, "main_hops": [{"hop": 1, "between_forms": ["B", "D"], "atoms_that_move_A": [["Ti", 2.43]], "Ti_at_the_top": {"height_A": -1.08, "neighbours_A": {"Ru": [2.39, 2.4, 2.54, 2.76, 2.96], "Si": [2.63], "C": [2.8]}, "next_atom_beyond_those_A": 3.04, "Voronoi_volume_A3": 17.4, "Bader_charge_e": 1.41}, "top_over_its_two_ends_eV": {"r²SCAN": [0.66, 0.52]}, "top_over_the_lowest_form_eV": {"r²SCAN": 1.5}}, {"hop": 2, "between_forms": ["B", "one that isn't listed"], "atoms_that_move_A": [["Ru", 2.66]], "Ru_at_the_top": {"height_A": -0.75, "neighbours_A": {"Si": [2.34, 2.72, 2.87], "Ru": [2.47, 2.59, 2.61], "C": [2.51]}, "next_atom_beyond_those_A": 3.03, "Voronoi_volume_A3": 16.7, "Bader_charge_e": -0.27}, "top_over_the_lowest_form_eV": {"r²SCAN": 2.47}}, {"hop": 3, "between_forms": ["D", "C"], "atoms_that_move_A": [["Ru", 2.61]], "Ru_at_the_top": {"height_A": -0.72, "neighbours_A": {"Si": [2.3, 2.7, 2.91], "Ru": [2.44, 2.6, 2.62], "C": [2.48]}, "next_atom_beyond_those_A": 3.1, "Voronoi_volume_A3": 17.0, "Bader_charge_e": -0.28}, "top_over_its_two_ends_eV": {"r²SCAN": [1.56, 1.57]}, "top_over_the_lowest_form_eV": {"r²SCAN": 2.54}}], "lowest_route_along_[2-1-10]": {"hops_in_a_repeat": 16, "repeat_A": {"[2-1-10]": 2.7, "[01-10]": 4.69}, "highest_hop": 3, "migration_barrier_eV": {"r²SCAN": 2.54, "PBEsol": 2.52, "RPBE": 2.38}}, "lowest_route_along_[01-10]": {"hops_in_a_repeat": 16, "repeat_A": {"[2-1-10]": 2.7, "[01-10]": 4.69}, "highest_hop": 3, "migration_barrier_eV": {"r²SCAN": 2.54, "PBEsol": 2.52, "RPBE": 2.38}}}, {"defect": "Ti as an interstitial, or on a site beside an interstitial Ru atom", "searched": {"PET-OMAD": {"starts": 125, "forms": 51, "paths": 1136}, "r²SCAN": {"forms": 5, "paths": 3, "further_tops_looked_at": 5}}, "forms": [{"form": "A", "Ti": {"height_A": -0.81, "neighbours_A": {"C": [2.44], "Ru": [2.6, 2.69, 2.7, 2.78, 2.78, 2.83, 2.9, 2.91, 2.95], "Si": [2.73, 2.73, 2.8]}, "next_atom_beyond_those_A": 3.85, "Voronoi_volume_A3": 14.7, "from_the_nearest_Ru_site_A": 0.22, "Bader_charge_e": 1.49}, "Ru_atom_farthest_off_a_site": {"height_A": 0.66, "neighbours_A": {"C": [2.21, 2.21, 2.26], "Si": [2.23, 2.27, 2.27], "Ru": [2.35, 2.59]}, "next_atom_beyond_those_A": 2.93, "Voronoi_volume_A3": 10.9, "from_the_nearest_Ru_site_A": 2.13}, "Ti_to_that_A": 5.02, "host_atoms_well_off_their_sites": 3, "over_the_lowest_form_eV": {"r²SCAN": 0.0}}, {"form": "B", "Ti": {"height_A": 1.13, "neighbours_A": {"C": [2.01, 2.02, 2.02]}, "next_atom_beyond_those_A": 2.26, "Voronoi_volume_A3": 10.9, "from_the_nearest_Ru_site_A": 2.55, "Bader_charge_e": 1.53}, "host_atoms_well_off_their_sites": 2, "over_the_lowest_form_eV": {"r²SCAN": 0.94}}, {"form": "C", "Ti": {"height_A": -0.2, "neighbours_A": {"C": [2.04], "Ru": [2.21, 2.21, 2.21], "Si": [2.43, 2.43, 2.43]}, "next_atom_beyond_those_A": 3.0, "Voronoi_volume_A3": 11.6, "from_the_nearest_Ru_site_A": 1.83, "Bader_charge_e": 1.22}, "over_the_lowest_form_eV": {"r²SCAN": 1.49}}], "lowest_form_over_the_lowest_state_of_Ti_here_eV": {"r²SCAN": 3.22, "PBEsol": 3.26, "RPBE": 2.92}, "main_hops": [{"hop": 1, "between_forms": ["one that isn't listed", "one that isn't listed"], "atoms_that_move_A": [["Ti", 2.74]], "Ti_at_the_top": {"height_A": 0.73, "neighbours_A": {"C": [1.92, 2.2], "Si": [2.37, 2.39, 2.52], "Ru": [2.43, 2.58]}, "next_atom_beyond_those_A": 2.71, "Voronoi_volume_A3": 12.2, "Bader_charge_e": 1.51}, "top_over_the_lowest_form_eV": {"r²SCAN": 1.96}}, {"hop": 2, "between_forms": ["B", "C"], "atoms_that_move_A": [["Ti", 2.31], ["Si", 0.91], ["Si", 0.84]], "Ti_at_the_top": {"height_A": 0.21, "neighbours_A": {"C": [1.9], "Ru": [2.23, 2.24, 2.49], "Si": [2.37, 2.38, 2.48]}, "next_atom_beyond_those_A": 3.04, "Voronoi_volume_A3": 11.8, "Bader_charge_e": 1.28}, "top_over_its_two_ends_eV": {"r²SCAN": [1.09, 0.54]}, "top_over_the_lowest_form_eV": {"r²SCAN": 2.03}}], "lowest_route_along_[2-1-10]": {"hops_in_a_repeat": 5, "repeat_A": {"[2-1-10]": 2.71, "[01-10]": 4.68}, "highest_hop": 2, "migration_barrier_eV": {"r²SCAN": 2.03, "PBEsol": 2.04, "RPBE": 1.9}}, "lowest_route_along_[01-10]": {"hops_in_a_repeat": 5, "repeat_A": {"[2-1-10]": 2.71, "[01-10]": 4.68}, "highest_hop": 2, "migration_barrier_eV": {"r²SCAN": 2.03, "PBEsol": 2.04, "RPBE": 1.9}}}], "result": {"in the perfect crystal": {"carried_in_r²SCAN_by": "Ti in place of Ru, with one Ru vacancy", "activation_energy_eV": {"r²SCAN": 5.06, "PBEsol": 5.33, "RPBE": 4.73}}, "along [2-1-10]": {"carried_in_r²SCAN_by": "Ti in place of Ru, with one Ru vacancy", "activation_energy_eV": {"r²SCAN": 4.59, "PBEsol": 4.7, "RPBE": 4.33}}, "along [01-10]": {"carried_in_r²SCAN_by": "Ti in place of Ru, with one Ru vacancy", "activation_energy_eV": {"r²SCAN": 4.59, "PBEsol": 4.7, "RPBE": 4.33}}, "segregation_energy_eV_negative_if_bound": {"r²SCAN": -0.95, "PBEsol": -0.95, "RPBE": -0.89}, "easiest_top_over_the_lowest_state_in_the_perfect_crystal_eV": {"r²SCAN": 3.63, "PBEsol": 3.75, "RPBE": 3.44}, "easiest_direction_less_the_perfect_crystal_eV": {"r²SCAN": -0.47, "PBEsol": -0.63, "RPBE": -0.4}, "agreement": "The methods agree on the sign. In r²SCAN, PBEsol and RPBE the activation energy is lower along the interface. They span 0.23 eV, or 37% of the largest.", "with_the_segregation_energy_counted": {"about": "That difference plus the segregation energy is the change in the activation energy of the flux of Ti, while it's dilute and in equilibrium with the perfect crystal. A strongly bound one soon fills its sites, and then gains less.", "easiest_direction_less_the_perfect_crystal_eV": {"r²SCAN": -1.43, "PBEsol": -1.58, "RPBE": -1.29}, "agreement": "The methods agree on the sign. In r²SCAN, PBEsol and RPBE that flux has a lower activation energy along the interface. They span 0.29 eV, or 18% of the largest."}, "log10_rates": {"about": "The common logarithm of (kT/h) exp(−E/kT), per second, with that activation energy as E. The prefactor is assumed, and entropies and correlation are left out, so it may be off by a few powers of ten.", "at_100_C": {"easiest direction": {"r²SCAN": -49.1, "PBEsol": -50.6, "RPBE": -45.6, "spread": 5.0}, "perfect crystal": {"r²SCAN": -55.4, "PBEsol": -59.1, "RPBE": -51.0, "spread": 8.1}}, "at_400_C": {"easiest direction": {"r²SCAN": -21.2, "PBEsol": -22.0, "RPBE": -19.3, "spread": 2.7}, "perfect crystal": {"r²SCAN": -24.7, "PBEsol": -26.8, "RPBE": -22.3, "spread": 4.5}}}}, "structures": {"of": "Ti in place of Ru, with one Ru vacancy, at the interface, relaxed in r²SCAN", "cell_A": [[8.1126, 4.6838, 0.0], [-8.1126, 4.6838, 0.0], [0.0, 0.0, 25.0647]], "interface_at_z_A": 12.53, "symbols": "Si Si Si C C C Si Si Si C C C Si Si Si C C C Ru Ru Ru Ru Ru Ru Ru Ru Ru Ru Ru Ru Si Si Si C C C Si Si Si C C C Si Si Si C C C Si Si Si C C C Si Si Si C C C Si Si Si C C C Si Si Si C C C Si Si Si C C C Si Si Si C C C Ru Ru Ru Ru Ru Ru Ru Ru Ru Ru Ru Ru Ru Ru Ru Ru Ru Ru Ru Ru Ru Ru Ru Ru Ru Ru Ru Ru Ru Ru Ru Ru Ru Ru Ru Ru Ru Ru Ru Ru Ru Ru Ru Ru Ru Ru Ru Ru Ru Ru Ru Ru Ru Ru Ru Ru Ru Ru Ru Ru Ru Ru Ru Ru Ru Ru Ru Ru Ru Ru Ti", "lowest_form_A": [[2.74, 1.61, 21.24], [0.05, 0.05, 21.24], [0.04, 3.16, 21.24], [-1.76, 3.17, 21.89], [0.94, 1.61, 21.71], [3.65, 0.05, 21.92], [0.03, 6.3, 21.24], [-2.66, 4.74, 21.24], [-2.66, 7.84, 21.24], [-4.46, 7.85, 21.89], [-1.76, 6.29, 21.71], [0.94, 4.73, 21.92], [5.44, 6.3, 21.24], [2.75, 4.74, 21.24], [2.75, 7.84, 21.24], [0.94, 7.85, 21.89], [3.65, 6.29, 21.71], [6.35, 4.73, 21.92], [-0.41, 3.94, 23.75], [0.94, 1.61, 23.8], [3.64, 1.61, 23.75], [2.3, 3.95, 23.75], [-3.11, 8.63, 23.75], [-1.76, 6.29, 23.8], [0.94, 6.29, 23.75], [-0.4, 8.64, 23.75], [2.3, 8.63, 23.75], [3.65, 6.29, 23.8], [6.34, 6.29, 23.75], [5.0, 8.64, 23.75], [2.85, 1.62, 13.65], [-2.68, 4.69, 13.66], [0.01, 3.27, 13.66], [-1.74, 3.2, 14.38], [0.95, 1.62, 14.15], [3.66, 0.07, 14.39], [3.66, 0.07, 16.24], [-1.75, 3.19, 16.23], [0.95, 1.62, 16.14], [-0.83, 1.62, 16.82], [1.84, 0.08, 16.82], [1.85, 3.17, 16.8], [1.85, 3.17, 18.7], [-0.84, 1.62, 18.71], [1.84, 0.07, 18.71], [0.04, 0.04, 19.33], [0.04, 3.2, 19.33], [2.77, 1.62, 19.33], [0.11, 6.31, 13.65], [-5.33, 9.47, 13.61], [-2.65, 7.92, 13.65], [-4.46, 7.9, 14.3], [-1.74, 6.31, 14.2], [1.0, 4.75, 14.32], [0.97, 4.75, 16.2], [-4.46, 7.88, 16.19], [-1.75, 6.31, 16.16], [-3.54, 6.32, 16.81], [-0.84, 4.76, 16.81], [-0.86, 7.85, 16.83], [-0.86, 7.85, 18.72], [-3.55, 6.31, 18.71], [-0.85, 4.75, 18.71], [-2.66, 4.73, 19.33], [-2.66, 7.88, 19.33], [0.07, 6.3, 19.33], [5.54, 6.32, 13.67], [-0.0, 9.34, 13.67], [2.73, 7.95, 13.67], [0.95, 7.86, 14.38], [3.69, 6.35, 14.22], [6.36, 4.75, 14.39], [6.36, 4.74, 16.24], [0.95, 7.86, 16.23], [3.66, 6.32, 16.17], [1.87, 6.31, 16.82], [4.55, 4.76, 16.82], [4.56, 7.86, 16.83], [4.55, 7.86, 18.72], [1.86, 6.3, 18.72], [4.55, 4.75, 18.72], [2.74, 4.72, 19.33], [2.74, 7.88, 19.33], [5.48, 6.3, 19.33], [0.94, 0.03, 0.77], [-0.42, 2.39, 0.77], [2.3, 2.39, 0.77], [3.64, 0.04, 0.78], [-0.42, 3.94, 2.9], [0.94, 1.6, 2.93], [3.64, 1.6, 2.9], [2.28, 3.94, 2.91], [-0.43, 2.37, 5.06], [0.93, 0.02, 5.04], [3.63, 0.03, 5.07], [2.29, 2.37, 5.04], [0.94, 1.59, 7.19], [-0.43, 3.94, 7.19], [2.28, 3.93, 7.18], [3.63, 1.59, 7.19], [-0.4, 2.36, 9.29], [0.92, 0.03, 9.28], [3.62, 0.0, 9.3], [2.27, 2.39, 9.3], [-0.42, 3.88, 11.36], [3.57, 1.55, 11.34], [-1.76, 4.72, 0.77], [-3.13, 7.07, 0.77], [-0.4, 7.07, 0.77], [0.94, 4.72, 0.77], [-3.12, 8.62, 2.9], [-1.77, 6.28, 2.92], [0.93, 6.28, 2.9], [-0.42, 8.63, 2.9], [-3.13, 7.06, 5.06], [-1.78, 4.71, 5.04], [0.93, 4.71, 5.07], [-0.42, 7.05, 5.04], [-1.78, 6.27, 7.2], [-3.15, 8.62, 7.2], [-0.43, 8.6, 7.19], [0.93, 6.26, 7.19], [-3.13, 7.06, 9.32], [-1.81, 4.72, 9.3], [0.94, 4.66, 9.32], [-0.43, 7.02, 9.31], [-1.8, 6.27, 11.51], [-3.09, 8.6, 11.37], [-0.41, 8.63, 11.37], [0.88, 6.24, 11.36], [3.65, 4.72, 0.77], [2.28, 7.07, 0.77], [5.0, 7.08, 0.77], [6.35, 4.73, 0.78], [2.29, 8.62, 2.9], [3.64, 6.28, 2.92], [6.34, 6.28, 2.9], [4.99, 8.62, 2.9], [2.28, 7.05, 5.06], [3.64, 4.71, 5.04], [6.34, 4.71, 5.07], [4.99, 7.06, 5.04], [3.63, 6.25, 7.21], [2.28, 8.6, 7.19], [4.98, 8.6, 7.2], [6.34, 6.26, 7.19], [2.29, 7.0, 9.33], [3.58, 4.7, 9.34], [6.35, 4.7, 9.31], [4.96, 7.04, 9.3], [3.58, 6.23, 11.66], [2.3, 8.56, 11.35], [5.0, 8.64, 11.36], [6.26, 6.27, 11.35], [0.92, 1.58, 11.69]], "top_of_the_easiest_route_A": [[2.74, 1.61, 21.24], [0.05, 0.05, 21.24], [0.04, 3.16, 21.24], [-1.76, 3.17, 21.89], [0.94, 1.61, 21.71], [3.65, 0.05, 21.92], [0.03, 6.3, 21.24], [-2.66, 4.74, 21.24], [-2.66, 7.84, 21.24], [-4.46, 7.85, 21.89], [-1.76, 6.29, 21.71], [0.94, 4.73, 21.92], [5.44, 6.3, 21.24], [2.75, 4.74, 21.24], [2.75, 7.84, 21.24], [0.94, 7.85, 21.89], [3.65, 6.29, 21.71], [6.35, 4.73, 21.92], [-0.41, 3.94, 23.75], [0.94, 1.61, 23.8], [3.64, 1.61, 23.75], [2.3, 3.95, 23.75], [-3.11, 8.63, 23.75], [-1.76, 6.29, 23.8], [0.94, 6.29, 23.75], [-0.4, 8.64, 23.75], [2.3, 8.63, 23.75], [3.65, 6.29, 23.8], [6.34, 6.29, 23.75], [5.0, 8.64, 23.75], [2.83, 1.62, 13.65], [-2.72, 4.75, 13.63], [0.08, 3.16, 13.78], [-1.74, 3.23, 14.33], [0.98, 1.58, 14.25], [3.65, 0.08, 14.38], [3.64, 0.07, 16.23], [-1.76, 3.21, 16.22], [0.95, 1.61, 16.18], [-0.86, 1.63, 16.79], [1.84, 0.07, 16.84], [1.84, 3.18, 16.8], [1.84, 3.17, 18.71], [-0.86, 1.62, 18.7], [1.84, 0.06, 18.72], [0.02, 0.05, 19.32], [0.03, 3.2, 19.32], [2.76, 1.62, 19.33], [0.1, 6.32, 13.64], [-5.41, 9.45, 13.63], [-2.7, 7.92, 13.55], [-4.46, 7.91, 14.28], [-1.76, 6.34, 14.18], [0.93, 4.74, 14.36], [0.93, 4.76, 16.23], [-4.47, 7.89, 16.18], [-1.78, 6.33, 16.14], [-3.56, 6.33, 16.8], [-0.88, 4.78, 16.81], [-0.89, 7.89, 16.78], [-0.88, 7.87, 18.7], [-3.56, 6.31, 18.71], [-0.87, 4.76, 18.71], [-2.68, 4.73, 19.33], [-2.68, 7.89, 19.33], [0.05, 6.31, 19.32], [5.39, 6.45, 13.7], [0.02, 9.38, 13.64], [2.7, 7.95, 13.67], [0.93, 7.88, 14.36], [3.6, 6.36, 14.29], [6.32, 4.8, 14.22], [6.32, 4.78, 16.16], [0.93, 7.88, 16.22], [3.62, 6.33, 16.19], [1.83, 6.32, 16.84], [4.53, 4.77, 16.8], [4.54, 7.87, 16.83], [4.54, 7.86, 18.72], [1.84, 6.31, 18.72], [4.54, 4.75, 18.7], [2.73, 4.73, 19.32], [2.74, 7.88, 19.33], [5.46, 6.3, 19.32], [0.95, 0.03, 0.77], [-0.42, 2.39, 0.77], [2.31, 2.39, 0.77], [3.65, 0.04, 0.78], [-0.4, 3.93, 2.92], [0.95, 1.59, 2.92], [3.65, 1.59, 2.9], [2.3, 3.93, 2.9], [-0.41, 2.36, 5.04], [0.96, 0.02, 5.05], [3.66, 0.02, 5.07], [2.31, 2.36, 5.07], [0.96, 1.59, 7.18], [-0.4, 3.9, 7.21], [2.33, 3.9, 7.2], [3.66, 1.58, 7.2], [-0.41, 2.32, 9.32], [0.95, 0.05, 9.27], [3.67, 0.01, 9.28], [2.27, 2.33, 9.35], [0.87, 1.68, 11.85], [2.32, 3.96, 11.35], [3.6, 1.52, 11.36], [-1.76, 4.71, 0.77], [-3.12, 7.07, 0.77], [-0.4, 7.07, 0.77], [0.94, 4.72, 0.78], [-3.11, 8.62, 2.92], [-1.75, 6.27, 2.92], [0.95, 6.27, 2.91], [-0.4, 8.62, 2.9], [-3.11, 7.04, 5.04], [-1.76, 4.69, 5.06], [0.95, 4.7, 5.07], [-0.4, 7.04, 5.06], [-1.76, 6.27, 7.18], [-3.09, 8.59, 7.21], [-0.39, 8.58, 7.17], [0.95, 6.26, 7.2], [-3.09, 7.06, 9.33], [-1.77, 4.7, 9.29], [0.95, 4.68, 9.3], [-0.43, 7.0, 9.32], [-1.84, 6.42, 11.62], [-2.18, 9.93, 11.82], [-0.23, 8.56, 11.31], [0.91, 6.27, 11.37], [3.65, 4.71, 0.77], [2.29, 7.07, 0.78], [5.01, 7.07, 0.77], [6.35, 4.72, 0.77], [2.3, 8.62, 2.9], [3.66, 6.27, 2.91], [6.36, 6.27, 2.91], [5.01, 8.61, 2.91], [2.31, 7.05, 5.05], [3.66, 4.7, 5.06], [6.36, 4.7, 5.06], [5.01, 7.04, 5.07], [3.68, 6.24, 7.22], [2.31, 8.6, 7.2], [5.01, 8.56, 7.21], [6.36, 6.25, 7.19], [2.32, 7.02, 9.3], [3.72, 4.68, 9.38], [6.37, 4.68, 9.3], [5.06, 6.96, 9.38], [3.56, 6.25, 11.48], [2.33, 8.58, 11.34], [4.98, 8.61, 11.4], [-0.44, 3.92, 11.29]]}, "run_times": ["search for forms and paths on the learned potential PET-OMAD, 12 runs (155 to 157 atoms): 2 to 124 s each on 8 vCPUs (AMD EPYC, AMD EPYC 9755, Intel Xeon).", "search for forms and paths on the learned potential PET-OMAD, 3 runs (155 to 157 atoms): 23 to 3,185 s each on 16 vCPUs (AMD EPYC, AMD EPYC 9755, Intel Xeon).", "force constants on the learned potential PET-OMAD, from which DFT's optimiser starts, 10 runs (155 to 157 atoms): 26 to 171 s each on 8 vCPUs (AMD EPYC, AMD EPYC 9755, Intel Xeon).", "r²SCAN relaxations of forms, paths and saddles in the DFT code, 13 runs (155 to 157 atoms): 14 to 175 s each on one H100.", "r²SCAN single point, with a search for lower electronic states, in the DFT code, 13 runs (155 to 157 atoms): 44 to 63 s each on one H100.", "PBEsol stresses of the perfect crystal, for its lattice, in the DFT code (2 atoms): 13 s on 16 vCPUs (AMD EPYC).", "PBEsol single point, with a search for lower electronic states, in the DFT code, 5 runs (155 to 157 atoms): 24 to 34 s each on one H100.", "RPBE stresses of the perfect crystal, for its lattice, in the DFT code (2 atoms): 13 s on 16 vCPUs (AMD EPYC).", "RPBE single point, with a search for lower electronic states, in the DFT code, 5 runs (155 to 157 atoms): 24 to 29 s each on one H100.", "r²SCAN single point, with a search for lower electronic states, in the DFT code (156 atoms): 41 s on one H200.", "PBEsol single point, with a search for lower electronic states, in the DFT code (156 atoms): 254 s on 16 vCPUs (AMD EPYC).", "RPBE single point, with a search for lower electronic states, in the DFT code (156 atoms): 266 s on 16 vCPUs (AMD EPYC).", "search for forms and paths on the learned potential PET-MAD, 8 runs (95 to 97 atoms): 2 to 3,744 s each on 8 vCPUs (AMD EPYC, Intel Xeon).", "r²SCAN relaxations of forms, paths and saddles in the DFT code, 9 runs (95 to 96 atoms): 154 to 900 s each on 8 vCPUs (AMD EPYC).", "r²SCAN single point, with a search for lower electronic states, in the DFT code, 8 runs (95 to 96 atoms): 522 to 679 s each on 8 vCPUs (AMD EPYC).", "PBEsol single point, with a search for lower electronic states, in the DFT code, 4 runs (95 to 96 atoms): 264 to 472 s each on 8 vCPUs (AMD EPYC, AMD EPYC 9755).", "RPBE single point, with a search for lower electronic states, in the DFT code, 4 runs (95 to 96 atoms): 291 to 623 s each on 8 vCPUs (AMD EPYC, AMD EPYC 9755)."]}